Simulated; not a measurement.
{"property": "the segregation of a surface solute to a step, and its effect on the step's energy", "crystal": "fcc Pt", "terrace": "(111)", "step": "the B step (close-packed, with a triangular microfacet)", "guest": "Fe", "series": ["Solutes at the B step (close-packed, with a triangular microfacet) on Pt(111), by the guest", "Fe as a solute at steps, by the surface and its step"], "method": "Plane-wave PAW DFT in VASP 6.6.1, in PBEsol, RPBE and LDA, with the datasets Fe and Pt (made for PBE), a cutoff of 400 eV and 0.3 eV of first-order Methfessel–Paxton smearing, from which the energies are extrapolated to none. PBEsol relaxed the atoms, keeping their symmetry, until no force passed 0.020 eV/Å, with rough real-space projectors and 8 k-points in the whole zone. Each method's energy is a single point on that structure, stretched to the method's own bulk lattice, on 16 k-points in PBEsol and as dense a mesh in the others. The guest began with 4 μB (shared over all its dataset's valence electrons) in every run, with collinear spins, from a density without spin. The guest's moment is that within its PAW sphere. The LDA takes the place of r²SCAN+rVV10, in which the whole Pt slab turned ferromagnetic in some runs with Co or Fe and not in others. With Co at one site, two starts ended 0.13 eV apart. There is no spin–orbit, zero-point or thermal term. No reconstruction was tried, though some real faces and edges have one. The slab is a (332) vicinal face of 81 atoms, about 5 layers thick with its lowest 39 atoms held, whose terraces are 12.8 Å wide. It has one guest in each 8.3 Å along the steps. All sites share that cell and k-mesh, and the single points have a dipole correction.", "definitions": "The guest took the place of one Pt atom in the top layer: in the terrace's middle, in the step's edge, or in its foot, which is the lower terrace's first bare row. It was also added against the step, where the next row would begin, and in each sort of hollow in the terrace's middle. Those slabs have one more Pt atom, which is counted at the bulk metal's energy, as if it came from a kink. Deeper sites, kinks and pairs of guests weren't tried, and any of them may lie lower. The binding is the lowest energy in the terrace's middle less the lowest at the step, so a positive one means that the guest gathers at steps. The ratio of occupancies is the Boltzmann factor of that alone, for dilute guests in equilibrium. The change in the step's energy is for moving one guest from the terraces to each 8.3 Å of step. Distances are PBEsol's, with the edge and the terrace's plane taken at the unrelaxed sites, and neighbours' coordinates are along the step, across it towards the lower terrace, and up from the terrace. A change in the work function is from the clean slab's, is converged only to about 0.04 eV, and is left out where a run's density hadn't settled enough for that.", "known_errors": "This method missed our check against 30 observations of whether a guest gathers at steps, which asked it to beat always guessing steps. The sign of r²SCAN+rVV10's binding was right in 27 of the 29 that it was run on, and PBEsol's and RPBE's in 28 of 30, exactly as many as by that guess. Every wrong sign was that of a binding within about 0.06 eV of zero, and r²SCAN+rVV10's for Fe in Pt compared unlike magnetic states. The test is weak: only two of the observed guests stay on terraces, several were seen as rows and not as single atoms, and it doesn't test the binding's size. Those counts are for our usual k-mesh. On a denser one, r²SCAN+rVV10's binding of S on Cu(100) goes from just under zero to 0.02 eV, which makes that sign wrong too. The cell's size is the largest numerical error that we found. In PBEsol tests of guests on Cu, Mo and Ru, terraces about 1.5 times as wide moved the binding by 0.01 to 0.12 eV, which is 5 to 40% of those over 0.1 eV. From five to seven layers, that of Cu in Mo ranged from 0.30 to 0.35 eV. From five to eight, that of In in Cu fell from 0.13 to 0.09 eV, though on a denser k-mesh only from 0.11 to 0.10. Denser meshes moved four guests' bindings by at most 0.02 eV (17%), but that of S on a thinner slab of Cu(100) from 0.03 to 0.06 eV. For 40 guests on Cu and Ag that we chose for their sensitivity to the mesh, one 1.4 times as dense each way as our usual one moved the bindings by a median of 0.03 eV and by at most 0.05 eV, and those over 0.1 eV by 4 to 30%. On Al, a mesh 1.7 times as dense each way as our usual one moved them by up to 0.05 eV, which took that of Ag from 0.25 to 0.20 eV (20%). Relaxing in each method moved those of In and O on Cu, which have no spin, by under 0.01 eV (5%). In r²SCAN+rVV10 it lowered that of Mo in Cu, whose moment differs between methods, by 0.03 eV (19%). Randomly moved starts found no lower site in four cases.", "binding_to_the_step_eV": {"PBEsol": 0.06, "RPBE": 0.11, "LDA": 0.06}, "agreement": "The methods agree on its sign, and their range is 63% of their mean.", "energies_relative_to_that_in_the_terrace_eV": {"in the edge": {"PBEsol": -0.06, "RPBE": 0.0, "LDA": -0.06}, "in the foot": {"PBEsol": -0.05, "RPBE": -0.11, "LDA": -0.03}, "added against the step": {"PBEsol": 0.35, "RPBE": 0.38, "LDA": 0.38}, "added on the terrace": {"PBEsol": 1.1, "RPBE": 0.97, "LDA": 1.16}}, "lowest_at_the_step": {"PBEsol": "in the edge, or in the foot, within 0.05 eV", "RPBE": "in the foot", "LDA": "in the edge, or in the foot, within 0.05 eV"}, "check_of_the_k_mesh": "On the relaxations' mesh, which is about 1.5 times as coarse each way, PBEsol's binding changes by +5 meV (8%), and its energies relative to the terrace by up to 16 meV. The values' own mesh usually errs by much less.", "log10_of_the_ratio_of_the_best_step_site's_occupancy_to_the_best_terrace_site's": {"25 °C": {"PBEsol": 1.0, "RPBE": 1.8, "LDA": 1.1}, "200 °C": {"PBEsol": 0.6, "RPBE": 1.2, "LDA": 0.7}, "400 °C": {"PBEsol": 0.4, "RPBE": 0.8, "LDA": 0.5}}, "change_in_the_step's_energy_at_this_coverage_meV_per_ang": {"PBEsol": -7, "RPBE": -13, "LDA": -8}, "clean_step_energy_from_thicker_slabs_meV_per_ang": {"PBEsol": 101, "RPBE": 55, "LDA": 111}, "sites": [{"site": 1, "place": "in the terrace", "nearest_atoms": "3 Pt beneath the surface at 2.64 to 2.65 Å and 6 Pt of the terrace at 2.66 to 2.75 Å", "above_the_terrace's_plane_ang": -0.14, "energy_relative_to_that_in_the_terrace_eV": {"PBEsol": 0.0, "RPBE": 0.0, "LDA": 0.0}, "change_in_the_work_function_eV": {"PBEsol": -0.04}, "moment_muB": {"PBEsol": 3.2, "RPBE": 3.3, "LDA": 3.1}, "neighbours_from_the_guest_ang": ["Pt 0.00 -1.59 -2.10", "Pt 1.37 0.76 -2.14", "Pt -1.37 0.76 -2.14", "Pt 1.37 -2.27 0.18", "Pt -1.37 -2.27 0.18", "Pt 1.37 2.32 0.10", "Pt -1.37 2.32 0.10", "Pt 2.74 0.01 0.12", "Pt -2.74 0.01 0.12"]}, {"site": 2, "place": "in the edge", "nearest_atoms": "1 Pt beneath the surface at 2.47 Å, 2 Pt of the foot at 2.61 Å, 2 Pt of the terrace at 2.62 Å and 2 Pt of the edge at 2.76 Å", "beyond_the_edge_ang": -0.26, "above_the_edge_ang": -0.21, "energy_relative_to_that_in_the_terrace_eV": {"PBEsol": -0.06, "RPBE": 0.0, "LDA": -0.06}, "moment_muB": {"PBEsol": 3.3, "RPBE": 3.4, "LDA": 3.1}, "neighbours_from_the_guest_ang": ["Pt 0.00 -1.27 -2.11", "Pt -1.36 1.22 -1.86", "Pt 1.36 1.22 -1.86", "Pt -1.37 -2.23 0.14", "Pt 1.37 -2.23 0.14", "Pt 2.76 0.03 0.08", "Pt -2.76 0.03 0.08"]}, {"site": 3, "place": "in the foot", "nearest_atoms": "2 Pt of the edge at 2.68 Å, 2 Pt of the foot at 2.72 Å, 2 Pt of the terrace at 2.72 Å and 5 Pt beneath the surface at 2.74 to 2.84 Å", "beyond_the_edge_ang": 0.91, "above_the_edge_ang": -2.18, "energy_relative_to_that_in_the_terrace_eV": {"PBEsol": -0.05, "RPBE": -0.11, "LDA": -0.03}, "change_in_the_work_function_eV": {"PBEsol": -0.03}, "moment_muB": {"PBEsol": 3.3, "RPBE": 3.4, "LDA": 3.1}, "neighbours_from_the_guest_ang": ["Pt 1.34 -1.11 2.03", "Pt -1.34 -1.11 2.03", "Pt 1.36 2.36 -0.04", "Pt 2.72 0.06 0.06", "Pt -2.72 0.06 0.06", "Pt -1.36 2.36 -0.04", "Pt 1.37 0.72 -2.26", "Pt -1.37 0.72 -2.26", "Pt 0.00 -1.61 -2.33", "Pt 1.38 -2.47 -0.19", "Pt -1.38 -2.47 -0.19"]}, {"site": 4, "place": "added against the step", "nearest_atoms": "1 Pt of the foot at 2.42 Å, 2 Pt of the terrace at 2.55 Å and 2 Pt of the edge at 2.61 Å", "beyond_the_edge_ang": 2.12, "above_the_edge_ang": -0.27, "energy_relative_to_that_in_the_terrace_eV": {"PBEsol": 0.35, "RPBE": 0.38, "LDA": 0.38}, "change_in_the_work_function_eV": {"PBEsol": -0.23}, "moment_muB": {"PBEsol": 3.3, "RPBE": 3.4, "LDA": 3.2}, "neighbours_from_the_guest_ang": ["Pt 0.00 -1.26 -2.07", "Pt -1.38 1.19 -1.79", "Pt 1.38 1.19 -1.79", "Pt -1.37 -2.22 0.13", "Pt 1.37 -2.22 0.13"]}, {"site": 5, "place": "added on the terrace, in an hcp hollow", "nearest_atoms": "3 Pt of the terrace at 2.37 to 2.39 Å", "above_the_terrace's_plane_ang": 1.75, "energy_relative_to_that_in_the_terrace_eV": {"PBEsol": 1.1, "RPBE": 0.97, "LDA": 1.16}, "change_in_the_work_function_eV": {"PBEsol": -0.66}, "moment_muB": {"PBEsol": 3.3, "RPBE": 3.4, "LDA": 3.2}, "neighbours_from_the_guest_ang": ["Pt -1.46 -0.77 -1.70", "Pt 1.46 -0.77 -1.70", "Pt 0.00 1.66 -1.72"]}, {"site": 6, "place": "added on the terrace, in an fcc hollow", "nearest_atoms": "3 Pt of the terrace at 2.37 to 2.38 Å", "above_the_terrace's_plane_ang": 1.76, "energy_above_this_place's_lowest_in_the_relaxations_eV": {"PBEsol": 0.01}, "moment_muB": {"PBEsol": 3.3}}], "clean_slab_in_PBEsol": {"work_function_eV": 5.62, "atom_of_the_terrace": {"neighbours_within_3.3_ang": 9, "filled_d_states'_centre_relative_to_the_Fermi_level_eV": -2.84}, "atom_of_the_foot": {"neighbours_within_3.3_ang": 11, "filled_d_states'_centre_relative_to_the_Fermi_level_eV": -3.02}, "atom_of_the_edge": {"neighbours_within_3.3_ang": 7, "filled_d_states'_centre_relative_to_the_Fermi_level_eV": -2.65}}, "bulk_lattices_ang": {"PBEsol": {"a": 3.917}, "RPBE": {"a": 3.991}, "LDA": {"a": 3.902}}, "run_times": ["PBEsol fit of a bulk lattice, in VASP (1 atoms): 38 s on 16 vCPUs (AMD EPYC).", "RPBE fit of a bulk lattice, in VASP (1 atoms): 43 s on 16 vCPUs (AMD EPYC).", "LDA fit of a bulk lattice, in VASP (1 atoms): 37 s on 16 vCPUs (AMD EPYC).", "PBEsol relaxation of a slab, in VASP (27 atoms): 990 s on 16 vCPUs (AMD EPYC).", "PBEsol relaxation of a slab, in VASP, 6 runs (81 to 82 atoms): 1,459 to 4,970 s each on 32 vCPUs (AMD EPYC, Intel Xeon).", "PBEsol single point of a slab, in VASP, 6 runs (81 to 82 atoms): 1,459 to 3,335 s each on 32 vCPUs (AMD EPYC).", "RPBE single point of a slab, in VASP, 5 runs (81 to 82 atoms): 1,809 to 5,606 s each on 32 vCPUs (AMD EPYC, Intel Xeon).", "LDA single point of a slab, in VASP, 5 runs (81 to 82 atoms): 1,653 to 3,470 s each on 32 vCPUs (AMD EPYC)."]}